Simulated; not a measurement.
{"property": "how strain changes a point defect's energies", "host": "α-Al2O3", "formula": "Al2O3", "defect": "C on a site of O paired with Ge on a site of Al", "symbol": "C_O–Ge_Al", "method": "Plane-wave PAW DFT, in a supercell of 190 sites with one k-point away from Γ, Gaussian smearing of 0.01 eV and no symmetry, at 0 K and without vibrations, dispersion or spin–orbit coupling. Each charge starts from its own lowest site, structure and spin, which a search of many sites, rebonded shapes and random moves had found in r²SCAN and HSE06, without strain and with an older build. HSE06 relaxed the atoms to 0.005 eV/Å without strain, and to 0.01 at each strain of the series. DD-r²SCAN and r²SCAN each moved the atoms again, without strain. Each method has its own lattice and elastic constants, and its cutoff's middle is 510 eV in HSE06, 570 eV in DD-r²SCAN and 570 eV in r²SCAN. DD-r²SCAN is a dielectric-dependent global hybrid on r²SCAN, whose 32.2% of exact exchange is the inverse of r²SCAN's optical permittivity. G₀W₀ gives only the slope of the host's gap, on r²SCAN's orbitals and lattice and among 4×4×4 k-points. Each relaxed cell was searched for lower electronic states, with an open shell's net spin held. A strained one starts from the unstrained structure and magnetic order, so another form may come lower under strain. Dipoles come from the stress less the perfect supercell's, averaged over the defect's own symmetry. Charged formation energies have Kumagai and Oba's correction, with r²SCAN's static permittivity and its slope in the strain. Their dipoles take the band edge's own slope, in place of the program's estimated offset.", "known_error": "Against measurements, and as a share of their mean size, HSE06 missed the volumes of 12 dopants in Si, Ge, GaAs and diamond by 20% on average, the pressure shifts of 16 levels in Si, Ge, GaAs and InP by 19%, and the traceless dipoles of 6 defects in Si and diamond by 26%, with every clear sign right. Most of those levels' shifts are largely the band's own. No other host was checked, and so no oxide or nitride.", "definitions": "Strain and stress are positive in tension. The conventional cell's a lies along x and its b in the plane of x and y, and tensors are listed as xx, yy, zz, yz, xz and xy. The elastic dipole is minus the formation energy's slope in the strain, with the atoms' chemical potentials fixed. The relaxation volume is that energy's slope in the pressure, where 1 Å³ is 6.24 meV/GPa. It's the crystal's change of volume at a fixed number of sites. An atom's listed neighbours are only its nearest, and may leave out bonds that are over about a tenth longer. A charged defect's values depend on where its electrons go, and have the Fermi level tied to the valence band's top unless they name the conduction band. Where a strain splits either edge, dipoles and slopes take its mean, while the series takes the highest valence state and the lowest conduction one. Under biaxial strain the crystal is a film on the named plane with a free face, and under uniaxial stress a bar along the named direction with free sides, both by linear elasticity. Slopes are for the printed orientation under each equivalent plane or direction. The series takes at each sign the one that lowers the energy most, as if the defect could turn. Each charge is oriented and turned by itself, so the difference of two charges' printed slopes needn't be a level's. The values hold only for the printed form and its copies under the host's symmetry. Any form on an unlike site or along an unlike bond wasn't strained, though it can lie close in energy and have slopes of the other sign.", "notes": ["By the search it can also take the charge -3, +3, +4, +5 and +7, at which it wasn't strained.", "All the methods share a supercell and k-point that needn't have the host's symmetry. Where an unpaired electron has nearly equal orbitals to choose from, that can pick one or turn the dipole."], "host_crystal": {"space_group": "R-3c", "a_b_c_Å": {"HSE06": [4.753, 4.753, 12.98], "DD-r²SCAN": [4.719, 4.719, 12.89], "r²SCAN": [4.759, 4.759, 12.996]}, "volume_per_atom_Å3": {"HSE06": 8.46, "DD-r²SCAN": 8.29, "r²SCAN": 8.5}, "bulk_modulus_GPa": {"HSE06": 258, "DD-r²SCAN": 277, "r²SCAN": 255}, "elastic_constants_in_HSE06_GPa": {"C11": 500, "C12": 166, "C13": 121, "C14": 21, "C24": -21, "C33": 503, "C44": 150, "C56": 21, "C66": 167}, "band_gap_eV": {"HSE06": 8.17, "DD-r²SCAN": 10.51, "r²SCAN": 7.15}, "gap_under_pressure_meV_per_GPa": {"HSE06": 51.3, "DD-r²SCAN": 50.2, "r²SCAN": 49.6, "G₀W₀": 56.8}, "dipole_to_add_per_unit_charge_for_the_conduction_band_in_HSE06_eV": [17.6, 17.6, 5.3, 0.0, 0.0, 0.0]}, "states": [{"charge": 1, "net_spin_μB": 2, "structure_in_HSE06": {"point_group_within_0.04_Å": "1", "in_words": "One Ge has 5 O at 1.86 to 2.02 Å and 1 C at 1.86 Å, and lies on a site of Al, which in the perfect crystal has 6 neighbours at a mean 1.91 Å. One C has 1 Ge at 1.86 Å and 3 Al at 1.98 to 2.18 Å, and lies on a site of O, which in the perfect crystal has 4 neighbours at a mean 1.91 Å. The largest moments, in μB, are 1.17 on C, 0.10 on Al and 0.10 on Al.", "nearest_atoms_Å": ["Ge -0.39 0.71 0.45", "C 0.39 -0.71 -0.45", "O -2.05 0.77 -0.40", "O 0.56 2.08 -0.39", "O -1.10 1.90 1.74", "Al 2.15 -0.76 -1.36", "O 1.11 0.68 1.78", "O -1.09 -0.63 1.80", "Al -0.30 -2.16 -1.81", "Al -0.39 -2.17 0.97"]}, "Bader_charges_and_volumes_in_HSE06": "Ge +2.40 e and 6.3 Å³; C -1.36 e and 13.0 Å³; the perfect host's Al +2.59 e and 3.1 Å³; the perfect host's O -1.72 e and 12.0 Å³", "elastic_dipole_eV": {"HSE06": [8.1, 7.4, 16.6, 1.3, -3.5, -1.7], "DD-r²SCAN": [8.4, 7.8, 17.2, 1.5, -4.0, -1.8], "r²SCAN": [8.3, 7.6, 16.7, 1.2, -3.4, -1.7]}, "relaxation_volume_Å3": {"HSE06": 6.8, "DD-r²SCAN": 6.6, "r²SCAN": 6.9}, "relaxation_volume_with_the_Fermi_level_at_the_conduction_band_Å3": {"HSE06": 15.0, "DD-r²SCAN": 14.6, "r²SCAN": 14.9}, "slopes_of_the_formation_energy": {"meV_per_%_of_biaxial_strain": {"(0 0 1)": {"HSE06": -75, "DD-r²SCAN": -78, "r²SCAN": -80}}, "meV_per_%_of_strain_under_uniaxial_stress": {"[1 0 0]": {"HSE06": -28, "DD-r²SCAN": -29, "r²SCAN": -30}, "[0 1 0]": {"HSE06": -39, "DD-r²SCAN": -41, "r²SCAN": -40}, "[1 1 0]": {"HSE06": -12, "DD-r²SCAN": -13, "r²SCAN": -14}}}}, {"charge": 0, "net_spin_μB": 1, "structure_in_HSE06": {"point_group_within_0.04_Å": "1", "in_words": "One Ge has 1 C at 1.83 Å and 5 O at 1.87 to 2.08 Å, and lies on a site of Al, which in the perfect crystal has 6 neighbours at a mean 1.91 Å. One C has 1 Ge at 1.83 Å and 3 Al at 1.91 to 2.02 Å, and lies on a site of O, which in the perfect crystal has 4 neighbours at a mean 1.91 Å. The largest moments, in μB, are 0.58 on C.", "nearest_atoms_Å": ["Ge -0.37 0.74 0.39", "C 0.37 -0.74 -0.39", "O 0.54 2.17 -0.40", "O -2.08 0.84 -0.40", "Al 2.05 -0.63 -1.30", "O -1.12 1.96 1.72", "Al -0.45 -2.04 0.90", "Al -0.34 -2.08 -1.73", "O 1.08 0.77 1.80", "O -1.15 -0.55 1.83"]}, "Bader_charges_and_volumes_in_HSE06": "Ge +2.31 e and 6.7 Å³; C -1.91 e and 13.5 Å³", "elastic_dipole_eV": {"HSE06": [12.0, 12.1, 9.5, 0.8, -3.0, 1.0], "DD-r²SCAN": [12.4, 12.6, 9.9, 0.9, -3.3, 1.1], "r²SCAN": [12.1, 12.2, 9.5, 0.7, -3.0, 1.1]}, "relaxation_volume_Å3": {"HSE06": 6.9, "DD-r²SCAN": 6.7, "r²SCAN": 7.0}, "slopes_of_the_formation_energy": {"meV_per_%_of_biaxial_strain": {"(0 0 1)": {"HSE06": -195, "DD-r²SCAN": -202, "r²SCAN": -198}}, "meV_per_%_of_strain_under_uniaxial_stress": {"[1 0 0]": {"HSE06": -66, "DD-r²SCAN": -68, "r²SCAN": -68}, "[0 1 0]": {"HSE06": -53, "DD-r²SCAN": -55, "r²SCAN": -54}, "[1 1 0]": {"HSE06": -86, "DD-r²SCAN": -90, "r²SCAN": -87}}}}, {"charge": -1, "net_spin_μB": 0, "structure_in_HSE06": {"point_group_within_0.1_Å": "1", "in_words": "One Ge has 1 C at 1.77 Å and 4 O at 1.89 to 2.13 Å, and lies on a site of Al, which in the perfect crystal has 6 neighbours at a mean 1.91 Å. One C has 1 Ge at 1.77 Å and 3 Al at 1.86 to 1.93 Å, and lies on a site of O, which in the perfect crystal has 4 neighbours at a mean 1.91 Å.", "nearest_atoms_Å": ["C -0.36 0.73 0.34", "Ge 0.36 -0.73 -0.34", "Al -2.02 0.59 1.18", "O -0.55 -2.24 0.35", "O 2.12 -0.91 0.36", "Al 0.39 1.94 -0.95", "Al 0.35 1.94 1.67", "O 1.11 -2.02 -1.76", "O -1.10 -0.84 -1.88"]}, "Bader_charges_and_volumes_in_HSE06": "Ge +2.17 e and 7.3 Å³; C -2.41 e and 14.2 Å³", "elastic_dipole_eV": {"HSE06": [20.1, 17.0, 7.4, -0.6, -0.8, -0.6], "DD-r²SCAN": [20.7, 17.6, 7.7, -0.6, -0.9, -0.6], "r²SCAN": [20.1, 17.0, 7.3, -0.6, -0.8, -0.5]}, "relaxation_volume_Å3": {"HSE06": 9.1, "DD-r²SCAN": 8.7, "r²SCAN": 9.1}, "relaxation_volume_with_the_Fermi_level_at_the_conduction_band_Å3": {"HSE06": 0.8, "DD-r²SCAN": 0.7, "r²SCAN": 1.2}, "slopes_of_the_formation_energy": {"meV_per_%_of_biaxial_strain": {"(0 0 1)": {"HSE06": -335, "DD-r²SCAN": -346, "r²SCAN": -336}}, "meV_per_%_of_strain_under_uniaxial_stress": {"[1 0 0]": {"HSE06": -139, "DD-r²SCAN": -144, "r²SCAN": -140}, "[0 1 0]": {"HSE06": -113, "DD-r²SCAN": -117, "r²SCAN": -113}, "[1 1 0]": {"HSE06": -101, "DD-r²SCAN": -106, "r²SCAN": -103}}}}], "levels": [{"transition": "(+1/0)", "above_the_valence_band_eV": {"HSE06": 2.74, "DD-r²SCAN": 3.89, "r²SCAN": 2.0}, "growth_of_its_distance_from_the_valence_band_meV_per_GPa": {"HSE06": 1, "DD-r²SCAN": 1, "r²SCAN": 1}, "growth_of_its_distance_from_the_conduction_band_meV_per_GPa": {"HSE06": 50, "DD-r²SCAN": 49, "r²SCAN": 49}}, {"transition": "(0/-1)", "above_the_valence_band_eV": {"HSE06": 4.43, "DD-r²SCAN": 5.74, "r²SCAN": 3.71}, "growth_of_its_distance_from_the_valence_band_meV_per_GPa": {"HSE06": 13, "DD-r²SCAN": 13, "r²SCAN": 13}, "growth_of_its_distance_from_the_conduction_band_meV_per_GPa": {"HSE06": 38, "DD-r²SCAN": 38, "r²SCAN": 37}}], "agreement_of_the_methods": "Each of the defect's volumes and slopes has 3 methods. Of the 20 that aren't close to zero, they agree on every sign, and their range is a median 4% of the largest size. They agree on the order of the charges' volumes.", "series_in_HSE06": {"hydrostatic_pressure": {"volume_change_%": [-1.5, 0.0, 1.5], "pressure_GPa": [3.99, 0.0, -3.74], "band_gap_eV": [8.369, 8.17, 7.973], "charge_+1": {"change_in_formation_energy_meV": [166, 0, -161], "the_same_at_the_conduction_band_meV": [364, 0, -358], "mean_distance_from_Ge_to_its_5_nearest_O_Å": [1.92, 1.929, 1.937], "mean_distance_from_C_to_its_1_nearest_Ge_Å": [1.854, 1.862, 1.869]}, "charge_0": {"change_in_formation_energy_meV": [170, 0, -165], "mean_distance_from_Ge_to_its_1_nearest_C_Å": [1.822, 1.83, 1.838], "mean_distance_from_C_to_its_1_nearest_Ge_Å": [1.822, 1.83, 1.838]}, "charge_-1": {"change_in_formation_energy_meV": [220, 0, -217], "mean_distance_from_Ge_to_its_1_nearest_C_Å": [1.766, 1.774, 1.782], "mean_distance_from_C_to_its_1_nearest_Ge_Å": [1.766, 1.774, 1.782]}, "(+1/0)_above_the_valence_band_eV": [2.747, 2.743, 2.739], "(0/-1)_above_the_valence_band_eV": [4.484, 4.433, 4.382]}, "biaxial_strain_on_(0 0 1)": {"strain_%": [-2.0, -1.0, 0.0, 1.0, 2.0], "stress_GPa": [-13.01, -6.29, 0.0, 5.88, 11.37], "volume_change_per_unit_strain": 1.52, "band_gap_eV": [8.594, 8.408, 8.17, 7.843, 7.519], "rise_of_the_valence_top_beyond_its_mean_slope_meV": [222, 88, 0, -2, -6], "charge_+1": {"change_in_formation_energy_meV": [362, 160, 0, -79, -164], "the_same_at_the_conduction_band_meV": [786, 398, 0, -406, -815], "mean_distance_from_Ge_to_its_5_nearest_O_Å": [1.909, 1.919, 1.929, 1.939, 1.95], "mean_distance_from_C_to_its_1_nearest_Ge_Å": [1.851, 1.856, 1.862, 1.868, 1.874]}, "charge_0": {"change_in_formation_energy_meV": [393, 196, 0, -195, -388], "mean_distance_from_Ge_to_its_1_nearest_C_Å": [1.811, 1.821, 1.83, 1.84, 1.85], "mean_distance_from_C_to_its_1_nearest_Ge_Å": [1.811, 1.821, 1.83, 1.84, 1.85]}, "charge_-1": {"change_in_formation_energy_meV": [460, 250, 0, -331, -654], "mean_distance_from_Ge_to_its_1_nearest_C_Å": [1.755, 1.764, 1.774, 1.784, 1.794], "mean_distance_from_C_to_its_1_nearest_Ge_Å": [1.755, 1.764, 1.774, 1.784, 1.794]}, "(+1/0)_above_the_valence_band_eV": [2.774, 2.779, 2.743, 2.627, 2.519], "(0/-1)_above_the_valence_band_eV": [4.5, 4.488, 4.433, 4.297, 4.167]}, "uniaxial_stress_along_[1 0 0]_unless_another_is_named": {"strain_%": [-1.0, 0.0, 1.0], "stress_GPa": [-4.3, 0.0, 4.23], "volume_change_per_unit_strain": 0.53, "band_gap_eV": [8.242, 8.17, 8.053], "rise_of_the_valence_top_beyond_its_mean_slope_meV": [40, 0, 0], "charge_+1": {"direction": ["[1 1 0]", null, "[0 1 0]"], "change_in_formation_energy_meV": [51, 0, -39], "the_same_at_the_conduction_band_meV": [123, 0, -156], "mean_distance_from_Ge_to_its_5_nearest_O_Å": [1.925, 1.929, 1.931], "mean_distance_from_C_to_its_1_nearest_Ge_Å": [1.862, 1.862, 1.867]}, "charge_0": {"direction": ["[0 1 0]", null, "[1 1 0]"], "change_in_formation_energy_meV": [53, 0, -85], "mean_distance_from_Ge_to_its_1_nearest_C_Å": [1.824, 1.83, 1.832], "mean_distance_from_C_to_its_1_nearest_Ge_Å": [1.824, 1.83, 1.832]}, "charge_-1": {"direction": ["[1 1 0]", null, "[1 0 0]"], "change_in_formation_energy_meV": [61, 0, -140], "mean_distance_from_Ge_to_its_1_nearest_C_Å": [1.772, 1.774, 1.776], "mean_distance_from_C_to_its_1_nearest_Ge_Å": [1.772, 1.774, 1.776]}, "(+1/0)_above_the_valence_band_eV": [2.745, 2.743, 2.697], "(0/-1)_above_the_valence_band_eV": [4.441, 4.433, 4.378]}}, "run_times": ["HSE06 relaxation and search for lower states of the perfect supercell, in the DFT code (190 atoms): 35 s on one H200.", "HSE06 relaxation and search for lower states, in the DFT code, 3 runs (190 atoms): 26 to 27 s each on one H100.", "HSE06 relaxations and searches for lower states under strain of the perfect supercell, in the DFT code (190 atoms): 43 s on one H100.", "HSE06 relaxations and searches for lower states under strain of the perfect supercell, in the DFT code, 4 runs (190 atoms): 38 to 74 s each on one H200.", "HSE06 relaxations and searches for lower states under strain, in the DFT code, 3 runs (190 atoms): 150 to 151 s each on one H100.", "DD-r²SCAN relaxation and search for lower states of the perfect supercell, in the DFT code (190 atoms): 36 s on one H200.", "DD-r²SCAN relaxation and search for lower states, in the DFT code, 3 runs (190 atoms): 37 to 44 s each on one H100.", "r²SCAN relaxation and search for lower states of the perfect supercell, in the DFT code (190 atoms): 118 s on 8 vCPUs (AMD EPYC).", "r²SCAN relaxation and search for lower states, in the DFT code, 3 runs (190 atoms): 143 to 238 s each on 8 vCPUs (AMD EPYC 9755)."]}